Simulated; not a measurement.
{"series": "Reactions with AlCl3 in the gas: exchange of ligands, by its Al–Cl, at a precursor's acac", "what_changes": "the precursor, which may be a fragment of one or the product of its earlier exchanges, and may never have been made", "about": "These values are gathered from the members' own records, and the series may have further members that aren't given here. A pair of members is compared in the methods that have both. The methods disagree on it if two put it in opposite orders, each by more than any stated margin, and it's otherwise too close to tell if one is within that margin. Signs are counted likewise. A percentage is null where the mean size is within the margin. Agreement between methods doesn't show that they're right.", "quantities": [{"quantity": "the reaction's enthalpy at 298 K, in kJ/mol", "methods_and_checks": ["Single points in def2-TZVPD in PySCF, on ωB97X-D3(BJ) structures (or in a few cases ωB97X-V's) that the learned potential OrbMol-v2 proposed, with harmonic thermal terms. Each is one reaction of free molecules in the gas, which was listed by rule, and the pair may react faster in another way. Against measurements on small molecules, ωB97M-V missed three of our five marks. Its reaction enthalpies are off by 7 kJ/mol on average (8%) in 27 cases with no transition metal, which passed, and by 20 (24%) in 14 with one, which missed. Its 16 rates of abstraction are off threefold on average, which passed. Its 12 other rates are off twentyfold, and their changes between like cases by 106%, which missed. The worst are its only two of transition metals: Ti(NMe2)4 with NH3 is ten million times too slow, for no known reason, and Fe(CO)4 with H2, which changes spin, 20,000 times too fast. Its 20 activation energies are off by 7 kJ/mol (42%), which missed. In that order CCSD(T), which lacks that Ti case, is off by 6%, 16%, elevenfold, eightfold and 21%. Four more cases have no calculated rate. Nearly all the rates are of silanes and germanes, and none is of Mo, W, Ru, Rh or Ir, nor of an exchange between centres, a silylation, an addition to an oxo or a transfer of O."], "members": [{"member": "Co(acac)2 + AlCl3 → Co(acac)Cl + Al(acac)Cl2 (acac is acetylacetonate, C5H7O2) (Co(acac)2 as a quartet) (Co(acac)Cl as a quartet)", "ωB97M-V": -101.8, "PW6B95-D3(BJ)": -101.7, "PBE0-D3(BJ)": -100.1, "r²SCAN-D4": -103.3}, {"member": "Cu(P(CH3)3)(acac) + AlCl3 → Cu(P(CH3)3)Cl + Al(acac)Cl2 (acac is acetylacetonate, C5H7O2)", "note": "Its own record has doubts.", "ωB97M-V": -184.0, "PW6B95-D3(BJ)": -185.7, "PBE0-D3(BJ)": -183.8, "r²SCAN-D4": -176.6}, {"member": "Cu(acac)2 + AlCl3 → Cu(acac)Cl + Al(acac)Cl2 (acac is acetylacetonate, C5H7O2)", "ωB97M-V": -118.3, "PW6B95-D3(BJ)": -121.9, "PBE0-D3(BJ)": -121.1, "r²SCAN-D4": -121.3}, {"member": "Ir(acac)(CO)2 + AlCl3 → IrCl(CO)2 + Al(acac)Cl2 (acac is acetylacetonate, C5H7O2)", "note": "Its own record has doubts.", "ωB97M-V": -49.3, "PW6B95-D3(BJ)": -55.3, "PBE0-D3(BJ)": -53.8, "r²SCAN-D4": -54.1}, {"member": "Ir(acac)(cod) + AlCl3 → Ir(cod)Cl + Al(acac)Cl2 (acac is acetylacetonate, C5H7O2) (cod is 1,5-cyclooctadiene, C8H12)", "note": "Its own record has doubts.", "ωB97M-V": -66.4, "PW6B95-D3(BJ)": -76.6, "PBE0-D3(BJ)": -73.8, "r²SCAN-D4": -70.1}, {"member": "MoO2(acac)2 + AlCl3 → MoO2(acac)Cl + Al(acac)Cl2 (acac is acetylacetonate, C5H7O2)", "note": "Its own record has doubts.", "ωB97M-V": -120.0, "PW6B95-D3(BJ)": -126.1, "PBE0-D3(BJ)": -128.0, "r²SCAN-D4": -123.9}, {"member": "Ni(acac)2 + AlCl3 → Ni(acac)Cl + Al(acac)Cl2 (acac is acetylacetonate, C5H7O2) (Ni(acac)2 as a triplet) (Ni(acac)Cl as a triplet)", "note": "Its own record has doubts.", "ωB97M-V": -108.7, "PW6B95-D3(BJ)": -111.0, "PBE0-D3(BJ)": -108.9, "r²SCAN-D4": -108.1}, {"member": "Pt(acac)2 + AlCl3 → Pt(acac)Cl + Al(acac)Cl2 (acac is acetylacetonate, C5H7O2)", "note": "Its own record has doubts.", "ωB97M-V": -30.6, "PW6B95-D3(BJ)": -28.0, "PBE0-D3(BJ)": -22.2, "r²SCAN-D4": -6.5}, {"member": "Rh(C2H4)2(acac) + AlCl3 → Rh(C2H4)2Cl + Al(acac)Cl2 (acac is acetylacetonate, C5H7O2)", "note": "Its own record has doubts.", "ωB97M-V": -78.5, "PW6B95-D3(BJ)": -86.8, "PBE0-D3(BJ)": -85.7, "r²SCAN-D4": -78.6}, {"member": "Rh(acac)(cod) + AlCl3 → Rh(cod)Cl + Al(acac)Cl2 (acac is acetylacetonate, C5H7O2) (cod is 1,5-cyclooctadiene, C8H12)", "note": "Its own record has doubts.", "ωB97M-V": -84.2, "PW6B95-D3(BJ)": -93.0, "PBE0-D3(BJ)": -91.2, "r²SCAN-D4": -84.2}, {"member": "Ru(acac)2(CO)2 + AlCl3 → Ru(acac)Cl(CO)2 + Al(acac)Cl2 (acac is acetylacetonate, C5H7O2)", "note": "Its own record has doubts.", "ωB97M-V": -67.6, "PW6B95-D3(BJ)": -79.0, "PBE0-D3(BJ)": -79.6, "r²SCAN-D4": -67.8}], "agreement": {"margin": 4.0, "all methods": {"on_each_member's_sign": {"agree": 11, "disagree": 0}, "on_each_pair's_order": {"agree": 53, "disagree": 0, "too_close_to_tell": 2}}, "PW6B95-D3(BJ) against ωB97M-V": {"on_each_member's_sign": {"agree": 11, "disagree": 0}, "on_each_pair's_order": {"agree": 53, "disagree": 0, "too_close_to_tell": 2}, "mean_difference": -5.06, "mean_absolute_difference_as_percent_of_the_mean_size": 6.1, "mean_absolute_difference_in_changes_between_members_as_percent_of_their_mean_size": 11.2}, "PBE0-D3(BJ) against ωB97M-V": {"on_each_member's_sign": {"agree": 11, "disagree": 0}, "on_each_pair's_order": {"agree": 53, "disagree": 0, "too_close_to_tell": 2}, "mean_difference": -3.53, "mean_absolute_difference_as_percent_of_the_mean_size": 5.9, "mean_absolute_difference_in_changes_between_members_as_percent_of_their_mean_size": 13.9}, "r²SCAN-D4 against ωB97M-V": {"on_each_member's_sign": {"agree": 11, "disagree": 0}, "on_each_pair's_order": {"agree": 53, "disagree": 0, "too_close_to_tell": 2}, "mean_difference": 1.35, "mean_absolute_difference_as_percent_of_the_mean_size": 4.9, "mean_absolute_difference_in_changes_between_members_as_percent_of_their_mean_size": 16.0}}}, {"quantity": "the enthalpy of the fastest path's highest saddle over the free reactants at 298 K, in kJ/mol", "methods_and_checks": ["Single points in def2-TZVPD in PySCF, on ωB97X-D3(BJ) structures (or in a few cases ωB97X-V's) that the learned potential OrbMol-v2 proposed, with harmonic thermal terms. Each is one reaction of free molecules in the gas, which was listed by rule, and the pair may react faster in another way. Against measurements on small molecules, ωB97M-V missed three of our five marks. Its reaction enthalpies are off by 7 kJ/mol on average (8%) in 27 cases with no transition metal, which passed, and by 20 (24%) in 14 with one, which missed. Its 16 rates of abstraction are off threefold on average, which passed. Its 12 other rates are off twentyfold, and their changes between like cases by 106%, which missed. The worst are its only two of transition metals: Ti(NMe2)4 with NH3 is ten million times too slow, for no known reason, and Fe(CO)4 with H2, which changes spin, 20,000 times too fast. Its 20 activation energies are off by 7 kJ/mol (42%), which missed. In that order CCSD(T), which lacks that Ti case, is off by 6%, 16%, elevenfold, eightfold and 21%. Four more cases have no calculated rate. Nearly all the rates are of silanes and germanes, and none is of Mo, W, Ru, Rh or Ir, nor of an exchange between centres, a silylation, an addition to an oxo or a transfer of O."], "members": [{"member": "Cu(P(CH3)3)(acac) + AlCl3 → Cu(P(CH3)3)Cl + Al(acac)Cl2 (acac is acetylacetonate, C5H7O2)", "note": "Its own record has doubts.", "ωB97M-V": -170.4, "PW6B95-D3(BJ)": -176.1, "PBE0-D3(BJ)": -167.6, "r²SCAN-D4": -160.9}, {"member": "Ir(acac)(CO)2 + AlCl3 → IrCl(CO)2 + Al(acac)Cl2 (acac is acetylacetonate, C5H7O2)", "note": "Its own record has doubts.", "ωB97M-V": -90.7, "PW6B95-D3(BJ)": -84.3, "PBE0-D3(BJ)": -82.3, "r²SCAN-D4": -80.0}, {"member": "Ir(acac)(cod) + AlCl3 → Ir(cod)Cl + Al(acac)Cl2 (acac is acetylacetonate, C5H7O2) (cod is 1,5-cyclooctadiene, C8H12)", "note": "Its own record has doubts.", "ωB97M-V": -24.2, "PW6B95-D3(BJ)": -23.3, "PBE0-D3(BJ)": -17.1, "r²SCAN-D4": -13.4}, {"member": "MoO2(acac)2 + AlCl3 → MoO2(acac)Cl + Al(acac)Cl2 (acac is acetylacetonate, C5H7O2)", "note": "Its own record has doubts.", "ωB97M-V": -92.5, "PW6B95-D3(BJ)": -99.3, "PBE0-D3(BJ)": -94.1, "r²SCAN-D4": -90.7}, {"member": "Pt(acac)2 + AlCl3 → Pt(acac)Cl + Al(acac)Cl2 (acac is acetylacetonate, C5H7O2)", "note": "Its own record has doubts.", "ωB97M-V": 8.9, "PBE0-D3(BJ)": 17.4, "r²SCAN-D4": 18.7}, {"member": "Rh(acac)(cod) + AlCl3 → Rh(cod)Cl + Al(acac)Cl2 (acac is acetylacetonate, C5H7O2) (cod is 1,5-cyclooctadiene, C8H12)", "note": "Its own record has doubts.", "ωB97M-V": -45.0, "PW6B95-D3(BJ)": -44.7, "PBE0-D3(BJ)": -38.6, "r²SCAN-D4": -34.1}, {"member": "Ru(acac)2(CO)2 + AlCl3 → Ru(acac)Cl(CO)2 + Al(acac)Cl2 (acac is acetylacetonate, C5H7O2)", "note": "Its own record has doubts.", "ωB97M-V": -98.9, "PW6B95-D3(BJ)": -103.8, "PBE0-D3(BJ)": -98.6, "r²SCAN-D4": -86.4}], "agreement": {"margin": 4.0, "all methods": {"on_each_member's_sign": {"agree": 7, "disagree": 0}, "on_each_pair's_order": {"agree": 19, "disagree": 1, "too_close_to_tell": 1}}, "PBE0-D3(BJ) against ωB97M-V": {"on_each_member's_sign": {"agree": 7, "disagree": 0}, "on_each_pair's_order": {"agree": 20, "disagree": 0, "too_close_to_tell": 1}, "mean_difference": 4.56, "mean_absolute_difference_as_percent_of_the_mean_size": 6.6, "mean_absolute_difference_in_changes_between_members_as_percent_of_their_mean_size": 6.9}, "r²SCAN-D4 against ωB97M-V": {"on_each_member's_sign": {"agree": 7, "disagree": 0}, "on_each_pair's_order": {"agree": 19, "disagree": 1, "too_close_to_tell": 1}, "mean_difference": 9.43, "mean_absolute_difference_as_percent_of_the_mean_size": 12.4, "mean_absolute_difference_in_changes_between_members_as_percent_of_their_mean_size": 4.9}, "PW6B95-D3(BJ) against ωB97M-V": {"on_each_member's_sign": {"agree": 6, "disagree": 0}, "on_each_pair's_order": {"agree": 14, "disagree": 0, "too_close_to_tell": 1}, "mean_difference": -1.63, "mean_absolute_difference_as_percent_of_the_mean_size": 4.8, "mean_absolute_difference_in_changes_between_members_as_percent_of_their_mean_size": 10.2}}}]}